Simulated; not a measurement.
{"series": "Local modes of S_N–v_Ga in wurtzite GaN, by charge", "what_changes": "the charge", "about": "These values are gathered from the members' own records, and the series may have further members that aren't given here. A pair of members is compared in the methods that have both. The methods disagree on it if two put it in opposite orders, each by more than any stated margin, and it's otherwise too close to tell if one is within that margin. Signs are counted likewise. A percentage is null where the mean size is within the margin. Agreement between methods doesn't show that they're right.", "quantities": [{"quantity": "the harmonic wavenumber of the highest local vibrational mode of the defect's light atoms and their neighbours, in cm⁻¹", "methods_and_checks": ["Plane-wave PAW DFT in VASP, by finite displacements, in cells of 64 to 224 sites. Each method relaxes the defect itself, on one fixed lattice. A mode counts as local only outside the host's phonon bands, so a defect with none may still vibrate faster than one whose mode lies in a gap between them. Another method's value is for the mode that is highest in r²SCAN, though it may not be that method's own highest. It's r²SCAN's value times their ratio, which may be from a smaller cell or fewer k-points. A small v is a vacancy. For modes of heavier atoms, r²SCAN passed a check against 45 measured lines in semiconductors, with none in an oxide. It found no mode for one. Its harmonic values of the rest were 2.0% off on average and 9% at worst, and its changes between defects in one host were 8% off, with the right sign in 269 of the 270 that were over 3%. HSE06 was about 2% off, and PBEsol and RPBE 3 to 4% too low."], "members": [{"member": "-2", "note": "In r²SCAN it lies in the gap between the host's phonon bands, from 342 to 538 cm⁻¹. The light atom with the largest share is S (48%), which is nearest to Ga at 2.24 Å and Ga at 2.24 Å.", "r²SCAN": 404.0, "HSE06": 401.0, "PBEsol": 386.0, "RPBE": 397.0}, {"member": "-1", "note": "In r²SCAN it lies in the gap between the host's phonon bands, from 342 to 538 cm⁻¹. The light atom with the largest share is S (42%), which is nearest to Ga at 2.24 Å and Ga at 2.26 Å.", "r²SCAN": 403.0, "HSE06": 400.0}, {"member": "+1", "note": "In r²SCAN it lies in the gap between the host's phonon bands, from 342 to 538 cm⁻¹. The light atom with the largest share is S (68%), which is nearest to Ga at 2.29 Å and Ga at 2.29 Å. Its spin is undecided.", "r²SCAN": 356.0, "HSE06": 356.0, "PBEsol": 331.0, "RPBE": 338.0}], "agreement": {"margin": 10.0, "all methods": {"on_each_member's_sign": {"agree": 3, "disagree": 0}, "on_each_pair's_order": {"agree": 2, "disagree": 0, "too_close_to_tell": 1}}, "HSE06 against r²SCAN": {"on_each_member's_sign": {"agree": 3, "disagree": 0}, "on_each_pair's_order": {"agree": 2, "disagree": 0, "too_close_to_tell": 1}, "mean_difference": -2.0, "mean_absolute_difference_as_percent_of_the_mean_size": 0.5, "mean_absolute_difference_in_changes_between_members_as_percent_of_their_mean_size": 6.2}, "PBEsol against r²SCAN": {"on_each_member's_sign": {"agree": 2, "disagree": 0}, "on_each_pair's_order": {"agree": 1, "disagree": 0}, "mean_difference": -21.5, "mean_absolute_difference_as_percent_of_the_mean_size": 5.7, "mean_absolute_difference_in_changes_between_members_as_percent_of_their_mean_size": 14.6}, "RPBE against r²SCAN": {"on_each_member's_sign": {"agree": 2, "disagree": 0}, "on_each_pair's_order": {"agree": 1, "disagree": 0}, "mean_difference": -12.5, "mean_absolute_difference_as_percent_of_the_mean_size": 3.3, "mean_absolute_difference_in_changes_between_members_as_percent_of_their_mean_size": 22.9}}}]}